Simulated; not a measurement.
{"material": "Fm-3m TmN(100) on Fm-3m LaAs(100)", "family": "junctions of semiconductors and insulators", "design": {"substrate": "LaAs", "film": "TmN", "fit": 1}, "method": "Our DFT code. r²SCAN+rVV10 with PAW at 480 eV and a dipole correction, on two stoichiometric slabs that meet at one interface, in vacuum. A metal's slab is about 12 Å thick, and another's about 18 to 22 Å, or less in the densest crystals. The learned potential PET-MAD, with D3, thins the strained film, relaxes each slab's far face, and searches the placings of a few stored endings. It moves a magnetic metal, and some other magnets, only as a whole, and those thin as a usual metal does. For up to three pairs of endings, DFT then relaxes up to 6 Å on each side of the interface, with the rest of the film rigid, and the same atoms of each slab alone. The values are those of the pair with the highest work of separation less the cost of its two cuts, which is the potential's less what the bare slabs gain in DFT. Band edges are the unstrained bulk crystals' in HSE06, plus spin–orbit shifts from r²SCAN in VASP where an element is as heavy as Cu (in a magnet, only with Se, Br, Te or I). They are lined up by the atoms' potentials in each slab's middle, and followed to the interface along any field there. Where a metal's carriers enter r²SCAN's own bands, they are read just behind the relaxed atoms. The crystals were relaxed once beforehand in VASP's r²SCAN+rVV10, and PET-MAD ranked their faces.", "check_against_measurements": {"summary": "The valence offsets were compared with published measurements on 103 pairs, whatever face was measured, and the conduction offsets on 40, many of them derived from measured gaps. They were 0.91 and 0.93 eV off (root mean square). Half of the valence offsets were within 0.38 eV, but 19 missed by over 1 eV, and the worst by 3.9 eV. Sorted afterwards, those with a face that is said to be made neutral by a partly filled plane, or with a warning of a field, did no better than predicting no change, and those with a gap of over 6 eV were about 1.2 eV off. The work and the dipole are unchecked. About a fifth of the library was added after this comparison: most of its magnets, ordered alloys and semimetals, every crystal of over 24 atoms, and those with Pr, Nd or a noble gas.", "properties": {"valence offset": {"bar": "missed, with a mean error in a change of 0.92 eV, against a bar of 0.35 and 1.76 for predicting no change", "least_change_taken_as_resolved": "0.95 eV"}, "conduction offset": {"bar": "missed, with a mean error in a change of 0.70 eV, against a bar of 0.35 and 1.42 for predicting no change", "least_change_taken_as_resolved": "0.95 eV"}}}, "known_limit": "Where our DFT code holds a lanthanide's 4f shell in the core, it uses pslibrary's PAW files with an added f projector. That projector was set by agreement with VASP, so a repeat in VASP isn't wholly independent. Our DFT code often warns that a k-mesh, which is shifted off Γ, lacks the crystal's symmetry. For 107 bulk crystals with that warning, the HSE06 gaps were within 0.1 eV of VASP's. Its effect on the slabs is untested.", "no_result": "LaAs has no gap in HSE06 with spin–orbit coupling.", "run_times": ["structure search with the learned potential PET-MAD and D3 (240 atoms): 210 s on 16 vCPUs (AMD EPYC).", "r²SCAN+rVV10 potentials and edges of a bulk crystal in our DFT code, 2 runs (2 atoms): 4 to 5 s each on 16 vCPUs (AMD EPYC).", "HSE06 band edges of a bulk crystal in our DFT code (2 atoms): 5 s on 16 vCPUs (AMD EPYC).", "HSE06 band edges of a bulk crystal in our DFT code (2 atoms): 7 s on 16 vCPUs (AMD EPYC)."]}